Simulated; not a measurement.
{"formula": "CoNi3Ge4", "space_group": "Pm", "property": "magnetic ground state among collinear orders", "method": {"name": "r²SCAN", "program": "dft", "known_error": "On metals of V to Ni other than oxides and halides in our tests, it told rightly whether a magnet has a net moment or is an antiferromagnet in 82 of 96, made strong magnets' net moments 14% too large on average, and gave moments to 13 of 22 that have no magnetic order. Its competing phases and elements may have used any of our builds. Put on one zero, their energies agreed within 0.13 meV per atom in nine of ten, but about one magnetic run in fifty ended in another state."}, "caution": "Some of these results are doubtful; see the notes after them.", "structure": {"cell": {"a": 5.303, "b": 3.386, "c": 5.86, "beta": 90.09}, "sites": [["Co", "1a", 0, 0, 0], ["Ni", "1a", 0.4982, 0, 0.1134], ["Ni", "1b", 0.0081, 0.5, 0.6137], ["Ni", "1b", 0.5075, 0.5, 0.5006], ["Ge", "1a", 0.311, 0, 0.7266], ["Ge", "1a", 0.8167, 0, 0.385], ["Ge", "1b", 0.1902, 0.5, 0.2216], ["Ge", "1b", 0.7014, 0.5, 0.8927]], "relaxed_in": "r²SCAN", "starting_structure": "a guess, made by putting other elements into another crystal's structure, and relaxing or resizing it with learned potentials"}, "values": {"magnetic_order": "none", "kind_of_order_is_decided_in_this_method": true, "net_moment_μB_per_formula_unit": 0.0, "list_of_orders": [{"order": "spins opposed in all of the Co–Co pairs at 3.41 Å and all at 5.85 Å (0.3 μB on Co)", "energy_meV_per_magnetic_atom": -1.6}, {"order": "no moments", "energy_meV_per_magnetic_atom": 0}]}, "ground_state": {"method": "r²SCAN", "program": "dft", "energy_above_hull_meV_per_atom": 0}, "notes_on_the_results": {"notes": ["By their coarse meshes of k-points, the list's energies can be several meV off.", "This is the lowest state found from nine collinear starts. The list's distances and energies, per Co, are from rougher runs with fewer k-points, on the structure relaxed from parallel spins. With the two compared states relaxed and with the full k-points, the lowest of them loses its moments."]}}